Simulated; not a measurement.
{"property": "migration barrier, by several methods", "host": "GaP", "host_structure": "zinc-blende", "defect": "interstitial K", "charge": 1, "unpaired_electrons": 0, "definition": "The highest point of the lowest path that was found on which the guest can travel without end in at least one direction, counted from the defect's lowest form (a form is a relaxed local minimum), at a fixed charge and spin. As for diffusion in equilibrium, the path needn't pass through that form, though a guest that starts there has to get out of it first. The guest may take a host atom's site while that atom stays beside it (within 3.3 Å for the lowest form, unless the path has a lower one, and about 4.7 Å on the way, or 0.3 Å more in the larger cell). It leaves out the energy to form the defect, and any trapping at others. That path is r²SCAN's, for travel in all three dimensions. Only this charge was tried. It needn't be the stable one at a given Fermi level.", "in_every_method": "The structures are r²SCAN's, in fixed supercells on the host's r²SCAN lattice, and the other methods' values are at those. A method shares the doubts of those that it builds on. There is no zero-point, thermal or spin–orbit term, and the two functionals have no added dispersion term. The values are for supercells with no spin polarisation, and a state with opposite moments on two parts of the defect can be lower. A charged cell has a uniform background, and no correction, which would nearly cancel in a barrier.", "check_against_measurements": "The measured barriers were of guests and vacancies, mostly in silicon, all under 2.1 eV, and none of a halogen. RPA+ and CCSD(T) came no nearer than r²SCAN. The search can miss a lower form or path, which no later method would mend, and a measured barrier can include trapping or be along a harder direction.", "methods": [{"method": "r²SCAN", "program": "dft", "how": "Plane-wave PAW DFT, on the host's r²SCAN lattice, with the supercell fixed and all atoms free. Forms were relaxed from many starts and joined by climbing-image elastic bands, in r²SCAN at 420 eV, in 64 sites with 2×2×2 k-points. The search then went on from its low forms and hops in 216 sites with one mean-value k-point. In all it took 41 relaxations and 17 bands in r²SCAN. r²SCAN's barrier is from single points on the deciding structures, at 520 eV with 2×2×2 k-points. Those runs were made earlier, and aren't among the times below.", "known_error": "It missed 20 measured barriers in covalent semiconductors by 0.11 eV on average (at worst 0.75 too low).", "barrier_eV": 1.22}, {"method": "HSE06", "program": "dft", "how": "r²SCAN's value, plus the change from r²SCAN to HSE06 in self-consistent single points, in 64 sites at 520 eV with 2×2×2 k-points.", "known_error": "It missed 20 measured barriers in covalent semiconductors by 0.14 eV on average (at worst 0.76 too low).", "barrier_eV": 1.2}, {"method": "RPA+ on r²SCAN's orbitals", "program": "dft", "how": "r²SCAN's value, plus the change from r²SCAN to exact exchange with random-phase correlation and a local short-range correction, evaluated once on r²SCAN's orbitals. That is for the whole cell of 64 sites at 500 eV, without the cores' correlation, at the one k-point (½, ½, 0).", "known_error": "It missed 19 measured barriers in covalent semiconductors by 0.11 eV on average (at worst 0.78 too low). Another k-point moved its change by up to 0.24 eV in a test with a small gap, and by 0.03 or less in four others.", "barrier_eV": 1.23, "each_run_with_its_scf": ["14.6 minutes on 32 vCPUs, with 18 GiB", "15.5 minutes on 32 vCPUs, with 18 GiB"]}, {"method": "RPA+ on HSE06's orbitals", "program": "dft", "how": "HSE06's value, plus the change from HSE06 to exact exchange with random-phase correlation and a local short-range correction, evaluated once on HSE06's orbitals. That is for the whole cell of 64 sites at 500 eV, without the cores' correlation, at the one k-point (½, ½, 0).", "known_error": "It missed 20 measured barriers in covalent semiconductors by 0.11 eV on average (at worst 0.77 too low). Other k-points moved its change by up to 0.05 eV in five hops in Si and Ge.", "barrier_eV": 1.23, "each_run_with_its_scf": ["17.1 minutes on 32 vCPUs, with 23 GiB", "17.6 minutes on 32 vCPUs, with 23 GiB"]}, {"method": "CCSD(T) embedded in RPA+", "program": "dft", "how": "The value in RPA+ on HSE06's orbitals, plus the change when coupled cluster with singles, doubles and perturbative triples replaces it for a region around the defect, in the same cell and at the same k-point. It keeps about 8 to 11 virtual natural orbitals for each occupied one, with an MP2 correction for more. The rest of the crystal stays in RPA+.", "known_error": "It missed 20 measured barriers in covalent semiconductors by 0.11 eV on average (at worst 0.73 too low). A larger region or more virtual orbitals moved it by up to 0.03 eV in five simple closed-shell hops.", "why_null": "It wasn't run, since a region of whole shells, with all the nearest neighbours of the atoms that change, would have over about 48 occupied orbitals, the limit that was set for these machines' memory.", "barrier_eV": null}], "structures": {"about": "r²SCAN's places in the smaller cell, in Å, of the atoms near the change, at the minimum and then at the saddle, where like atoms are paired by nearness. The saddle needn't lie beside the minimum, so the arrows needn't show a single hop, and an atom's periodic image may be nearer to the guest than the place that is shown.", "unit_cell_ang": [[5.451, 0.0, 0.0], [0.0, 5.451, 0.0], [0.0, 0.0, 5.451]], "supercell_ang": [[0.0, 0.0, 10.902], [10.902, 0.0, 0.0], [0.0, 10.902, 0.0]], "atoms": ["K 0.00 0.00 0.00 → 0.07 -0.95 -1.66", "P 0.00 0.00 -2.81 → 0.79 0.82 -3.54", "Ga -1.52 -1.52 -1.52 → -2.08 -2.08 -0.67", "P -2.82 -2.82 -2.82 → -2.75 -2.77 -2.74", "P -2.81 0.00 0.00 → -2.76 0.00 0.04", "Ga -1.38 1.38 -4.11 → -1.36 1.41 -4.13", "Ga 1.38 -1.38 -4.11 → 1.52 -1.30 -4.28", "Ga 1.52 1.52 -1.52 → 1.55 1.59 -1.43", "P 0.00 -2.81 0.00 → -0.07 -2.97 0.24", "Ga 1.52 -1.52 1.52 → 1.33 -1.38 1.42", "Ga -1.52 1.52 1.52 → -1.31 1.35 1.39", "P 0.00 2.81 0.00 → 0.02 2.71 -0.02", "P 2.81 0.00 0.00 → 2.67 0.00 -0.01", "P 0.00 0.00 2.81 → 0.00 -0.01 2.77", "P 0.00 2.74 -5.45 → -0.04 2.79 -5.52", "Ga -4.12 -4.12 -1.35 → -4.14 -4.14 -1.36", "Ga -4.12 -1.38 1.38 → -4.14 -1.37 1.42", "P 2.74 0.00 -5.45 → 2.87 0.04 -5.60", "P 2.82 2.82 -2.82 → 2.89 2.89 -2.78", "Ga -1.38 -4.12 1.38 → -1.45 -4.28 1.55"]}, "run_times": ["r²SCAN single point, in the DFT code, 2 runs (65 atoms): 16 to 19 s each on 16 vCPUs (AMD EPYC).", "HSE06 single point, in the DFT code, 2 runs (65 atoms): 103 to 115 s each on 16 vCPUs (AMD EPYC).", "RPA+ single point on r²SCAN's orbitals, in the DFT code, 2 runs (65 atoms): 874 to 934 s each on 32 vCPUs (AMD EPYC).", "RPA+ single point on HSE06's orbitals, in the DFT code, 2 runs (65 atoms): 1,028 to 1,060 s each on 32 vCPUs (AMD EPYC)."]}